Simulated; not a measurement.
{"formula": "Hf3ZrPt4", "space_group": "Pm", "property": "plasma frequency and Fermi velocity", "method": {"name": "r²SCAN", "program": "The DFT code and BoltzTraP2 26.3.1", "known_error": "In our tests on 28 metals, its plasma frequencies missed the measured ones by 13% in the median and were mostly too high, most of all in the magnets Fe and FeSn, at 1.7 and 2.6 times the measured."}, "notes": ["BoltzTraP2 interpolated the bands from 976 irreducible k-points. The sums over the Fermi surface are at 300 K, without spin–orbit coupling. The plasma frequency is Drude's, unscreened. All electrons are taken to have one mean free path λ, which isn't calculated. Correlations that make electrons heavier are left out."], "structure": {"cell": {"a": 5.435, "b": 4.353, "c": 6.344, "beta": 90.69}, "sites": [["Hf", "1a", 0, 0, 0], ["Hf", "1a", 0.2133, 0, 0.4993], ["Hf", "1b", 0.4982, 0.5, 0.1467], ["Zr", "1b", 0.7112, 0.5, 0.6453], ["Pt", "1a", 0.5162, 0, 0.872], ["Pt", "1a", 0.6932, 0, 0.3636], ["Pt", "1b", 0.0198, 0.5, 0.2767], ["Pt", "1b", 0.1924, 0.5, 0.7782]], "relaxed_in": "r²SCAN", "starting_structure": "a guess, made by putting other elements into another crystal's structure, and relaxing or resizing it with learned potentials"}, "values": {"plasma_frequency_eV": 3.18, "rms_fermi_velocity_1e5_m_per_s": 3.5, "resistivity_times_mean_free_path_1e-16_ohm_m2": 18.3, "lowest_plasma_frequency_eV": 2.87, "highest_plasma_frequency_eV": 3.62, "resistivity_times_mean_free_path_along_best_axis_1e-16_ohm_m2": 14.9, "resistivity_times_mean_free_path_along_worst_axis_1e-16_ohm_m2": 21.8}, "ground_state": {"method": "r²SCAN", "program": "dft", "energy_above_hull_meV_per_atom": 19, "magnetic_order": "none"}, "notes_on_the_results": {"notes": ["The plasma frequency is 3.62 eV at 9° from c, 3.02 at 9° from the normal to the bc plane and 2.87 along b, with a root mean square of 3.18. On their own k-mesh, these sums have 0.59 states per eV and atom at the Fermi level.", "The resistivity times λ is 14.9 × 10⁻¹⁶ Ω m² at 13° from c, 19.6 at 13° from the normal to the bc plane and 21.8 along b, with a harmonic mean of 18.3."]}, "run_times": {"this_property": ["r²SCAN single point with band energies, 5 runs (8 atoms, 294 k-points): from 17 s (bands at 140 k-points) to 43 s (bands at 976 k-points) on 16 vCPUs (AMD EPYC), summing to 2.4 min.", "BoltzTraP2, band interpolation and Boltzmann transport, 3 runs (8 atoms): from 3 s (4 bands, 140 irreducible k-points) to 5 s (5 bands, 976 irreducible k-points) on 4 vCPUs (Intel Xeon), summing to 11 s.", "Together these used 39 vCPU-minutes."]}}